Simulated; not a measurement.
{"formula": "Mg2Ag3Ge", "space_group": "P6_3/mmc", "property": "Bader charges", "method": {"name": "r²SCAN, with Bader's analysis of the density", "program": "our DFT code", "known_error": "In our tests on over 100 crystals, our DFT code's and VASP's mean charges of an element differed by 0.01 e in the median, and by about 0.3 e at most, in perchlorates, where our DFT code's match a calculation with all the electrons."}, "notes": ["A Bader charge is not an oxidation state: in a salt it's usually smaller, and in an alloy it also counts how the atoms share the space.", "Our own script averages the atoms' charges, and gives any maximum of the density on a bond between two like atoms of a non-metal or metalloid to those atoms.", "Electrons between the atoms, as in an electride, count as an atom's unless the density has a maximum there."], "values": {"mean_charges_e": {"Mg": 1.54, "Ag": -0.8, "Ge": -0.68}, "mean_basin_volumes_Å3": {"Mg": 7.5, "Ag": 24.2, "Ge": 23.6}}, "structure": {"cell": {"a": 5.493, "c": 8.51}, "sites": [["Mg", "4f", "1/3", "2/3", 0.0594], ["Ag", "6h", 0.8301, 0.6602, 0.25], ["Ge", "2a", 0, 0, 0]], "relaxed_in": "r²SCAN", "starting_structure": "a guess, made by putting other elements into another crystal's structure, and relaxing or resizing it with learned potentials"}, "ground_state": {"method": "r²SCAN", "program": "our DFT code", "energy_above_hull_meV_per_atom": 99, "magnetic_order": "none"}, "run_times": {"this_property": ["Our DFT code, r²SCAN single point with Bader charges (12 atoms, 486 k-points): 53 s on 4 vCPUs (Intel Xeon)."]}}